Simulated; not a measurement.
{"material": "Fm-3m Al(111) on I4₁/amd ScPO₄(110)", "family": "metals on semiconductors and insulators", "design": {"substrate": "ScPO4", "film": "Al", "fit": 1}, "method": "One abrupt interface between two stoichiometric slabs in vacuum, at 0 K, with the film strained to the substrate. Indices are on the axes of each space group's standard setting. Each crystal was relaxed beforehand in r²SCAN+rVV10 in VASP. The learned potential PET-MAD ranked its faces and endings, and with D3 chose the arrangement, and but for magnetic metals and some other magnets set the film's thinning and inner displacements and each slab's far face, which DFT holds as they are. r²SCAN+rVV10 in our DFT code (PAW, 480 eV, dipole correction) relaxed up to 6 Å on each side of the interface, and the same atoms of each slab alone, for up to three pairs of endings. The values are those of the pair with the highest work of separation less the cost of its two cuts, which is the potential's less what the bare slabs gain in DFT. Band edges are those of the unstrained bulk crystals in HSE06, plus any spin–orbit shift from r²SCAN in VASP, lined up by the atoms' potentials in each slab's middle, and followed to the interface along any field there.", "check_against_measurements": {"summary": "The barriers were compared with published measurements on 249 pairs, whatever face was measured and with a pair's two barriers related by its measured gap, and were 0.45 eV off for electrons and 0.53 for holes (root mean square), with the largest misses on wide gaps. Their differences between two substrates under one metal beat predicting none, though for electrons only narrowly without the gaps of over 5 eV, but those between two metals on one substrate didn't: they were 0.44 eV off against 0.38, though 70% of those measured at 0.2 eV or more had the right sign. The works were compared with those of 62 pairs, mostly from liquid drops on ceramics or glass and then raised by 28% (the median by which the solid metals' calculated surface energies exceed their liquids' measured surface tensions), and were 0.76 J/m² too high on average, most of all on nitrides, SiC and diamond, and their differences were worse than predicting none (1.04 against 0.54 J/m²). The dipole is unchecked. Where two metals' barriers were calculated to differ by 0.65 eV or more, the measured difference was typically a third of that, so a ranking of metals is the calculation's, and may not hold in real contacts. The 25 electron barriers that were calculated at 0.6 eV or less, with 1.5 eV or more for holes, were 0.5 eV too low on average. About a fifth of the library was added after this comparison: most of its magnets, ordered alloys and semimetals, every crystal of over 24 atoms, and those with Pr, Nd or a noble gas. Eleven electron barriers with those metals, seven of them Cr's, were then 0.77 eV off, or 0.43 without Cr on BN, which was 2.2 eV too low. Three more were stopped unfinished.", "properties": {"electron barrier": {"bar": "missed, with an error in a change of substrate of 0.63 eV, against a bar of 0.40 and 1.31 for predicting no change", "least_change_taken_as_resolved": "0.65 eV"}, "hole barrier": {"bar": "missed, with an error in a change of substrate of 0.80 eV, against a bar of 0.40 and 1.71 for predicting no change", "least_change_taken_as_resolved": "0.8 eV"}}, "failed": {"a barrier's change between two metals on one substrate": "an error of 0.44 eV, against a bar of 0.40 and 0.38 for predicting no change", "work of separation": "an error in a change of 1.04 J/m², against a bar of 0.45 and 0.54 for predicting no change"}}, "known_limit": "Against measurements of liquid metals on crystals with a gap, this method's works of separation did worse than predicting no change. They are those of ideal, clean faces, and can be many times the measured ones, above all on diamond, SiC and nitrides.", "warnings": ["Nothing tests how far the two crystals would react in time, or whether this interface could be grown. Other faces, endings or oxygen contents can give very different values."], "substrate": {"formula": "ScPO4", "space_group": "I4_1/amd", "lattice_lengths_A": [6.562, 6.562, 5.797], "face": "(110)", "cells_in_the_ending": 1, "outer_planes_before_relaxing": "O₂, ScP at 0.8 Å, O₂ at 1.7 Å, O₂ at 2.3 Å", "on_the_relaxed_bare_face": "each element's outermost atom lies at a depth of 0.0 Å for O, 0.8 Å for P and 1.0 Å for Sc", "hse06_gap_eV": 6.71, "r2scan_rvv10_gap_without_spin_orbit_coupling_eV": 5.22, "spin_orbit_coupling_included": false, "bare_ionisation_energy_eV": 9.3, "bare_electron_affinity_eV": 2.6}, "film": {"formula": "Al", "space_group": "Fm-3m", "lattice_lengths_A": [3.978, 3.978, 3.978], "face": "(111)", "cells_in_the_ending": 1, "outer_planes_before_relaxing": "Al, Al at 2.3 Å", "note": "The lattice lengths are the unstrained crystal's, and the bare levels the strained film's.", "bare_work_function_eV": 4.03}, "fit": "4 cells of Al(111) on 1 of ScPO₄(110), with [1-10] along [1-1-1], in 26.9 Å² and 72 atoms; the film is strained by +3.1% and −4.8% in the plane and +1.1% along its normal", "values": {"electron_barrier_eV": 1.41, "hole_barrier_eV": 5.29, "work_of_separation_J_per_m2": 0.76, "shortest_distance_across_A": 1.94, "interface_dipole_eV": 0.02}, "standard_errors": {}, "definitions": {"electron_barrier_eV": "The substrate's conduction edge less the Fermi level.", "hole_barrier_eV": "The Fermi level less the substrate's valence edge.", "work_of_separation_J_per_m2": "The energy to part the interface into two relaxed slabs, with the film still strained.", "shortest_distance_across_A": "The shortest distance between an atom of the substrate and one of the film.", "interface_dipole_eV": "How far joining raises the film's levels against the substrate's, from where a common vacuum level puts them."}, "search": ["the learned potential PET-MAD, with D3's dispersion, relaxed 32 placings, and has a work of separation of 0.99 J/m² for this one", "ScPO₄ ends, before relaxing and in one cell of its face, in O₂, ScP at 0.8 Å, O₂ at 1.7 Å, O₂ at 2.3 Å"], "other_endings": [], "bonding": "shortest distance across 1.94 Å (Al–O, the film's atom first); contacts within 1.17 times their covalent radii and 0.7 Å of both atoms' shortest: Al–O 7.4 per nm² at 1.94–1.95 Å, Al–Sc 7.4 per nm² at 3.17–3.21 Å", "structure": {"cell_A": [[5.471, 0.0, 0.0], [-2.4, 4.917, 0.0], [0.0, 0.0, 44.8]], "symbols": "O O Sc P O O O O Sc P O O O O Sc P O O O O Sc P O O O O Sc P O O O O Sc P O O O O Sc P O O O O Sc P O O Al Al Al Al Al Al Al Al Al Al Al Al Al Al Al Al Al Al Al Al Al Al Al Al", "substrate_atoms": 48, "positions_from_the_learned_potential_A": [[4.25, 1.14, 6.57], [-1.17, 3.77, 6.57], [0.33, 4.91, 7.59], [4.27, 2.46, 7.36], [2.99, 2.19, 8.24], [0.07, 2.74, 8.26], [1.24, 0.35, 8.98], [1.83, 4.57, 8.99], [1.54, 2.46, 9.77], [5.47, 0.0, 9.82], [-0.18, 1.27, 10.65], [3.25, 3.64, 10.65], [0.52, 3.65, 11.28], [2.55, 1.27, 11.27], [4.27, 2.46, 12.12], [2.74, 0.0, 12.12], [-0.89, 4.54, 12.96], [3.96, 0.38, 12.96], [2.76, 2.84, 13.6], [0.31, 2.08, 13.6], [0.0, 0.0, 14.44], [1.54, 2.46, 14.44], [1.34, 3.73, 15.28], [1.73, 1.19, 15.28], [4.47, 1.19, 15.92], [-1.4, 3.73, 15.92], [2.74, 0.0, 16.76], [-1.2, 2.46, 16.76], [3.05, 2.08, 17.6], [0.03, 2.84, 17.6], [1.23, 0.38, 18.24], [1.85, 4.54, 18.24], [1.54, 2.46, 19.08], [0.0, 0.0, 19.08], [-0.19, 1.26, 19.95], [3.26, 3.66, 19.95], [0.54, 3.65, 20.62], [2.53, 1.27, 20.62], [4.27, 2.46, 21.36], [2.74, 0.0, 21.44], [-0.88, 4.52, 22.3], [3.95, 0.4, 22.3], [2.77, 2.89, 22.92], [0.3, 2.03, 22.92], [-2.4, 4.92, 23.69], [1.53, 2.46, 23.73], [1.25, 3.73, 24.57], [1.81, 1.2, 24.58], [3.63, 2.06, 38.23], [-0.44, 2.89, 35.9], [-1.79, 3.74, 33.59], [3.56, 2.1, 31.27], [-0.49, 2.96, 28.97], [-1.78, 3.73, 26.7], [0.89, 2.06, 38.23], [2.3, 2.89, 35.9], [0.94, 3.74, 33.59], [0.83, 2.1, 31.27], [2.22, 2.93, 28.94], [0.92, 3.74, 26.47], [2.43, 4.52, 38.23], [0.76, 0.44, 35.9], [-0.59, 1.29, 33.59], [2.37, 4.56, 31.27], [0.71, 0.5, 28.96], [4.82, 1.26, 26.71], [-0.31, 4.52, 38.23], [3.5, 0.44, 35.9], [2.14, 1.29, 33.59], [-0.37, 4.56, 31.27], [3.43, 0.47, 28.97], [2.1, 1.24, 26.5]], "relaxed_positions_A": [[4.25, 1.14, 6.57], [-1.17, 3.77, 6.57], [0.33, 4.91, 7.59], [4.27, 2.46, 7.36], [2.99, 2.19, 8.24], [0.07, 2.74, 8.26], [1.24, 0.35, 8.98], [1.83, 4.57, 8.99], [1.54, 2.46, 9.77], [5.47, 0.0, 9.82], [-0.18, 1.27, 10.65], [3.25, 3.64, 10.65], [0.52, 3.65, 11.28], [2.55, 1.27, 11.27], [4.27, 2.46, 12.12], [2.74, 0.0, 12.12], [-0.89, 4.54, 12.96], [3.96, 0.38, 12.96], [2.76, 2.84, 13.6], [0.31, 2.08, 13.6], [0.0, 0.0, 14.44], [1.54, 2.46, 14.44], [1.34, 3.73, 15.28], [1.73, 1.19, 15.28], [4.47, 1.19, 15.92], [-1.4, 3.73, 15.92], [2.74, 0.0, 16.76], [-1.2, 2.46, 16.76], [3.05, 2.08, 17.6], [0.03, 2.84, 17.6], [1.23, 0.38, 18.24], [1.85, 4.54, 18.24], [1.54, 2.46, 19.08], [0.0, 0.0, 19.08], [-0.2, 1.27, 19.92], [3.27, 3.64, 19.92], [0.54, 3.65, 20.57], [2.53, 1.27, 20.57], [4.27, 2.46, 21.39], [2.74, 0.0, 21.41], [-0.88, 4.51, 22.26], [3.95, 0.41, 22.26], [2.76, 2.89, 22.87], [0.31, 2.03, 22.87], [-2.4, 4.92, 23.74], [1.54, 2.46, 23.68], [1.26, 3.72, 24.53], [1.83, 1.2, 24.52], [3.66, 1.99, 38.15], [-0.41, 2.83, 35.82], [-1.76, 3.68, 33.51], [3.59, 2.04, 31.19], [-0.49, 2.9, 28.89], [-1.77, 3.73, 26.61], [0.92, 1.99, 38.15], [2.33, 2.83, 35.82], [0.97, 3.68, 33.51], [0.86, 2.04, 31.19], [2.24, 2.89, 28.84], [0.93, 3.73, 26.45], [2.46, 4.45, 38.15], [0.79, 0.37, 35.82], [-0.57, 1.22, 33.51], [2.39, 4.5, 31.19], [0.71, 0.45, 28.87], [4.83, 1.27, 26.62], [-0.28, 4.45, 38.15], [3.53, 0.37, 35.82], [2.17, 1.22, 33.51], [-0.34, 4.5, 31.19], [3.44, 0.43, 28.87], [2.1, 1.21, 26.45]], "largest_force_eV_per_A": 0.053}, "run_times": ["structure search with the learned potential PET-MAD and D3 (72 atoms): 113 s on 16 vCPUs (Intel Xeon).", "r²SCAN+rVV10 potentials and edges of a bulk crystal in our DFT code (12 atoms): 5 s on 16 vCPUs (AMD EPYC).", "HSE06 band edges of a bulk crystal in our DFT code (12 atoms): 14 s on 16 vCPUs (AMD EPYC).", "r²SCAN+rVV10 relaxation of a slab in our DFT code, 3 runs (24 to 72 atoms): 26 to 233 s each on 16 vCPUs (AMD EPYC).", "r²SCAN+rVV10 single point of a slab in our DFT code, 3 runs (24 to 72 atoms): 13 to 110 s each on 16 vCPUs (AMD EPYC)."]}